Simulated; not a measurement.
{"formula": "RbPu2SbS8", "space_group": "Cm", "property": "orbital make-up of the electronic states", "method": {"name": "r²SCAN+rVV10, with Löwdin's projections of the states", "program": "our DFT code", "known_error": "In our tests on 61 crystals, our DFT code and VASP agreed within 0.05 eV on a centre and 1 point on a share nine times in ten, but another choice of orbitals often changes a share by 10 to 60% of itself, and typically moves a centre by 0.1 eV, or by 0.3 for an early metal's d and 0.7 for a metal's p."}, "notes": ["Our DFT code projects the states on free atoms' orbitals, made orthogonal by Löwdin's method, and our own script averages over energy, so counts and shares are approximate.", "A shell's centre is the mean energy of the middle 80% of its filled states, over all its element's atoms, and its marks are the means around their 10% and 90% points. Its count includes its share of the bonds, so a formally empty shell has one too.", "Energies are from the valence-band top, and states are counted down to −12 eV, or −17 for Rb 4p, Pu 6d, Sb 5s, Sb 5p and S 3p. A shell may have gaps between its marks, so its centre is a mean and needn't be a level. Weight in a distant band can pull a mark far out, and the centre too.", "In reality the 5f states of Pu are much changed by spin–orbit coupling and by correlation, which are left out, so their figures are only a rough guide.", "The shares of the highest filled and the lowest empty state are means over any states that are degenerate with them. Those within 0.3 eV can differ, since a flatter band nearby can outweigh that state.", "The rest of the states lies in shells that aren't named, such as most elements' outer s, or in no orbital, as between the atoms. Most metals' empty p shells aren't projected on, so their neighbours' counts and shares take in part of that weight.", "The d shell of Pu is wide enough to take in part of the neighbours' states, so its weight in the filled states can be too high.", "These states are calculated without spin–orbit coupling, which would split Rb 4p and Sb 5p.", "The remaining notes are on the crystal's structure and ground state.", "A partly filled 5f shell has several states in r²SCAN, and a calculation can end in one that is up to 0.1 eV per atom above the lowest, with another gap and another ranking of the magnetic orders.", "r²SCAN puts the filled 5f levels of plutonium too high and the empty ones too low, so the real gap may be much wider than r²SCAN's.", "r²SCAN+rVV10 can choose the wrong magnetic order, or give one to a crystal that really has none."], "caution": "The crystal's structure or ground state is in some doubt; see the notes after the results.", "structure": {"cell": {"a": 7.946, "b": 11.151, "c": 7.124, "beta": 106.4}, "sites": [["Rb", "2a", 0, 0, 0], ["Pu", "4b", 0.1292, 0.2489, 0.533], ["Sb", "2a", 0.4553, 0, 0.8377], ["S", "2a", 0.1584, 0, 0.6098], ["S", "2a", 0.6412, 0, 0.6177], ["S", "4b", 0.3096, 0.3519, 0.2931], ["S", "4b", 0.3224, 0.1679, 0.2836], ["S", "4b", 0.446, 0.2378, 0.8013]], "relaxed_in": "r²SCAN+rVV10", "starting_structure": "a guess, made by putting other elements into another crystal's structure, and relaxing or resizing it with learned potentials"}, "values": {"filled_shells": {"Rb 4p": {"electrons_per_atom": 6.0, "centre_eV": -10.07, "lower_mark_eV": -10.5, "upper_mark_eV": -10.0}, "Pu 6d": {"electrons_per_atom": 2.4, "centre_eV": null, "lower_mark_eV": null, "upper_mark_eV": -1.2}, "Pu 5f": {"electrons_per_atom": 5.1, "centre_eV": -1.39, "lower_mark_eV": -2.4, "upper_mark_eV": -0.6}, "Sb 5s": {"electrons_per_atom": 1.8, "centre_eV": -8.08, "lower_mark_eV": -13.3, "upper_mark_eV": -1.4}, "Sb 5p": {"electrons_per_atom": 2.4, "centre_eV": null, "lower_mark_eV": null, "upper_mark_eV": -1.0}, "S 3p": {"electrons_per_atom": 4.4, "centre_eV": -2.58, "lower_mark_eV": -5.1, "upper_mark_eV": -0.8}}, "shares_within_0.3_eV_of_the_valence_band_top_percent": {"S 3p": 50, "Pu 5f": 35, "Sb 5p": 6, "Sb 5s": 4, "Pu 6d": 3, "the rest": 3}, "shares_within_0.3_eV_of_the_conduction_band_bottom_percent": {"Pu 5f": 88, "S 3p": 8, "Pu 6d": 2, "Sb 5p": 1, "the rest": 1}, "shares_of_the_highest_filled_state_percent": {"S 3p": 60, "Pu 5f": 28, "Sb 5p": 5, "Sb 5s": 2, "Pu 6d": 2, "the rest": 3}, "shares_of_the_lowest_empty_state_percent": {"Pu 5f": 96, "S 3p": 3, "the rest": 1}, "other_spins_edge_below_the_valence_band_top_eV": 0.42, "other_spins_edge_above_the_conduction_band_bottom_eV": 1.24, "top_and_bottom_have_opposite_spins": false}, "ground_state": {"method": "r²SCAN+rVV10", "program": "our DFT code", "energy_above_hull_meV_per_atom": 0, "magnetic_order": "ferromagnetic", "kind_of_order_is_decided_in_this_method": false}, "notes_on_the_results": {"notes": ["Part of Pu 6d lies far down, among the s bands, which pull its lower mark down to −13.1 eV, and can pull its centre too, which comes out at −4.88 eV, so neither is given as a value.", "Part of Sb 5p lies far down, among the s bands, which pull its lower mark down to −11.5 eV, and can pull its centre too, which comes out at −4.06 eV, so neither is given as a value.", "The highest energy at which Rb 4p holds most of the states is −9.90 eV, and the next band begins 1.70 eV above that.", "The remaining notes are on the crystal's structure and ground state.", "The ground state's moments on plutonium are the spins alone, without the orbital moments that spin–orbit coupling brings. The real moments on plutonium, and their order, may be quite different, or they may vanish.", "The magnetic order is undecided, since the lowest states are too close to rank with confidence."]}, "run_times": {"this_property": ["Our DFT code, r²SCAN+rVV10 single point with density of states (12 atoms, 5×5×5 k-mesh, 648-point k-mesh for the density of states, spin-polarised): 4.2 min on 16 vCPUs (Intel Xeon)."]}}